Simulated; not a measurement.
{"formula": "Sr2Cu3Ga", "space_group": "Fmmm", "property": "plasma frequency and Fermi velocity", "method": {"name": "r²SCAN", "program": "The DFT code and BoltzTraP2 26.3.1", "known_error": "In our tests on 28 metals, its plasma frequencies missed the measured ones by 13% in the median and were mostly too high, most of all in the magnets Fe and FeSn, at 1.7 and 2.6 times the measured."}, "notes": ["BoltzTraP2 interpolated the bands from 2293 irreducible k-points. The sums over the Fermi surface are at 300 K, without spin–orbit coupling. The plasma frequency is Drude's, unscreened. All electrons are taken to have one mean free path λ, which isn't calculated. Correlations that make electrons heavier are left out."], "values": {"plasma_frequency_eV": 3.81, "rms_fermi_velocity_1e5_m_per_s": 4.46, "resistivity_times_mean_free_path_1e-16_ohm_m2": 18.0, "lowest_plasma_frequency_eV": 2.1, "highest_plasma_frequency_eV": 4.5, "resistivity_times_mean_free_path_along_best_axis_1e-16_ohm_m2": 13.2, "resistivity_times_mean_free_path_along_worst_axis_1e-16_ohm_m2": 44.6}, "structure": {"cell": {"a": 8.932, "b": 8.432, "c": 14.768}, "sites": [["Sr", "8f", 0.25, 0.25, 0.25], ["Sr", "8g", 0.2436, 0, 0], ["Cu", "8i", 0, 0, 0.1669], ["Cu", "16m", 0, 0.2505, 0.4174], ["Ga", "8i", 0, 0, 0.3349]], "relaxed_in": "r²SCAN", "starting_structure": "a guess, made by putting other elements into a known structure and scaling its cell"}, "ground_state": {"method": "r²SCAN", "program": "dft", "energy_above_hull_meV_per_atom": 67, "magnetic_order": "none"}, "notes_on_the_results": {"notes": ["The plasma frequency is 4.50 eV along c, 4.36 along b and 2.10 along a, with a root mean square of 3.81. On their own k-mesh, these sums have 0.65 states per eV and atom at the Fermi level.", "The resistivity times λ is 13.2 × 10⁻¹⁶ Ω m² along c, 14.6 along b and 44.6 along a, with a harmonic mean of 18.0."]}, "run_times": {"this_property": ["r²SCAN single point with band energies, 11 runs (12 atoms, 189 k-points): from 15 s (bands at 62 k-points) to 50 s (bands at 764 k-points) on 16 vCPUs (AMD EPYC), summing to 6.9 min.", "BoltzTraP2, band interpolation and Boltzmann transport, 5 runs (12 atoms): from 4 s (7 bands, 62 irreducible k-points) to 35 s (7 bands, 2,293 irreducible k-points) on 4 vCPUs (AMD EPYC), summing to 58 s.", "Together these used 1.9 vCPU-hours."]}}